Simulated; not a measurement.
{"property": "ideal tensile strength", "host": "W", "host_structure": "bcc", "load": "tension along [1 0 0]", "guest": "Pd on 1 of 16 W sites", "cell": "W15Pd", "series": ["The ideal strength of bcc W in tension along [1 0 0], with a guest on 1 of 16 W sites", "The ideal strength of bcc W in tension along [1 0 0], by its share of Pd on W sites"], "definition": "The crystal is stretched along [1 0 0], which is z, with its atoms and the other five stresses relaxed. The x axis is along [0 1 0]. The guests form an ordered, neutral superlattice, whether or not so much would dissolve. Its planes of guests can set the peak, so a random solution's strength may be quite different. The ideal strength is the first peak of the true stress against the engineering strain, along a path that keeps the cell's periodicity and the symmetry that the load leaves. It is an upper bound for a crystal with no defects, and real ones usually fail far below it.", "method": "r²SCAN, PBEsol and RPBE each relaxed the crystal and followed its own path, in VASP 6.6.1 (a patched build), in a cell of 16 atoms with 432 k-points and Methfessel–Paxton smearing of 0.2 eV. All values are from plane waves to 600 eV and the PAW datasets W_sv_GW and Pd_sv_GW. Stresses were corrected for the basis's Pulay stress. An optimiser of ours relaxed whatever the load's symmetry leaves free, until what was left should change the stress by about 1% or 0.02 GPa, though a point, even the peak, can be some 6% high where the crystal is about to give way. The highest point was then nudged, within that symmetry, and relaxed again more tightly. A fall of under 2% or 0.12 GPa isn't counted as a peak. The peak is the highest calculated point, so its strain can be off by half a step, and its stress can be about 2% low. The runs had no spin, and at the highest stress a start from parallel moments found no lower state. With no load, the cell was also relaxed from a shake, which found nothing over 0.015 eV lower. The pure host's path, on its own usual k-mesh, was tested near its highest stress, and further back if it was unstable there. The test took the phonons by finite displacements (Phonopy), at the 32 wavevectors of a supercell of 32 atoms with 216 k-points, and long waves in every direction from the elastic constants under that stress. It misses instabilities at other wavevectors, and any that has healed by that strain. Wavevectors are in the conventional cell's reciprocal vectors. There is no spin–orbit coupling, zero-point motion or temperature.", "known_errors": "Values of this sort haven't been checked against measurements. In a sample of cases, a finer k-mesh with less smearing moved most peaks by under 1%, but several metals' by up to 7%. Where a curve pauses, the mesh can also decide whether that pause counts as the first peak, and so change the value severalfold. Single points in a second code, our DFT code, on the same structures gave most peak stresses within 2%, and all over 1 GPa within 6%. A metal's first slope is less certain than its peak. In tests of a metal with a guest, the finer mesh moved changes from the pure host of under 20% by up to 2 percentage points, so a smaller change means little.", "peak_stress_GPa": {"r2SCAN": 24.7, "PBEsol": 21.9, "RPBE": 20.4}, "agreement": "The methods span 4.3 GPa, or 19% of their mean size.", "strain_at_the_peak_percent": {"r2SCAN": 15.0, "PBEsol": 12.5, "RPBE": 15.0}, "how_the_path_ends": {"r2SCAN, PBEsol and RPBE": "The stress passes through a smooth peak."}, "earlier_instability": "Whether a distortion that the path forbids sets in earlier wasn't tested. In r²SCAN, in the pure host, no tested phonon or long wave is clearly unstable at a strain of 12.5%, where the stress is 96% of its highest.", "pure_host_peak_stress_on_the_same_k_points_GPa": {"r2SCAN": 32.3, "PBEsol": 29.8, "RPBE": 27.4}, "change_from_the_pure_host_percent": {"r2SCAN": -23.7, "PBEsol": -26.7, "RPBE": -25.5}, "agreement_on_the_change": "The methods agree on the sign. They span 3 percentage points, or 12% of their mean size.", "unstrained_crystal": {"space_group": "Pm-3m (221)", "conventional_cell_to_which_the_indices_refer_as_a_mean_over_the_supercell": {"r2SCAN": {"a_ang": 3.165}, "PBEsol": {"a_ang": 3.151}, "RPBE": {"a_ang": 3.195}}, "volume_that_the_guest_adds_good_to_about_1_r2SCAN_ang3": -0.5, "structure_r2SCAN": {"cell_ang": [[0.0, 6.329, 0.0], [6.329, 0.0, 0.0], [0.0, 0.0, -6.329]], "atoms_ang": ["W 1.595 4.735 -4.735", "W 4.735 1.595 -4.735", "W 0.000 0.000 -3.165", "W 1.595 1.595 -1.595", "W 3.165 0.000 0.000", "W 0.000 3.165 0.000", "W 1.595 1.595 -4.735", "W 3.165 3.165 -3.165", "W 4.735 1.595 -1.595", "W 1.595 4.735 -1.595", "W 3.165 3.165 0.000", "W 4.735 4.735 -4.735", "W 0.000 3.165 -3.165", "W 3.165 0.000 -3.165", "W 4.735 4.735 -1.595", "Pd 0.000 0.000 0.000"]}}, "path_r2SCAN": {"columns": ["strain_percent", "stress_GPa", "energy_meV_per_atom", "volume_change_percent", "strain_along_x_percent", "strain_along_y_percent", "the_W–W_bond_that_stretches_most_ang"], "rows": ["0.0 | 0.0 | 0.0 | 0.0 | 0.0 | 0.0 | 3.19", "1.0 | 3.48 | 1.7 | 0.4 | -0.3 | -0.3 | 3.225", "2.5 | 8.23 | 10.4 | 0.9 | -0.8 | -0.8 | 3.278", "5.0 | 15.0 | 38.7 | 1.9 | -1.5 | -1.5 | 3.366", "7.5 | 20.0 | 80.4 | 2.7 | -2.3 | -2.3 | 3.459", "10.0 | 22.7 | 130.7 | 3.3 | -3.1 | -3.1 | 3.56", "12.5 | 24.1 | 184.6 | 3.7 | -4.0 | -4.0 | 3.659", "15.0 | 24.7 | 239.9 | 4.0 | -4.9 | -4.9 | 3.741", "17.5 | 23.7 | 293.9 | 4.0 | -5.9 | -5.9 | 3.797"]}, "path_PBEsol_strain_percent_and_stress_GPa": "0.0 -0.01; 1.0 3.34; 2.5 7.86; 5.0 14.3; 7.5 19.0; 10.0 21.4; 12.5 21.9; 15.0 21.6; 17.5 19.4", "path_RPBE_strain_percent_and_stress_GPa": "0.0 0.0; 1.0 3.04; 2.5 7.14; 5.0 13.0; 7.5 17.3; 10.0 19.4; 12.5 20.2; 15.0 20.4; 16.2 20.2; 17.5 19.0", "at_the_highest_stress_r2SCAN": {"space_group": "P4/mmm (123)", "stresses_xx_yy_zz_yz_xz_xy_GPa_tension_positive": [0.0, 0.0, 24.7, 0.0, 0.0, 0.0], "bonds_in_the_cell_with_their_lengths_unstrained_and_here_ang": ["4 W–W: 3.19 to 3.74", "2 W–Pd: 3.16 to 3.64", "6 W–W: 3.16 to 3.64", "4 W–W: 3.14 to 3.54", "8 W–W: 2.73 to 2.84", "16 W–W: 2.75 to 2.83", "8 W–Pd: 2.76 to 2.83", "4 more sets", "12 W–W: 3.16 to 3.01", "4 W–Pd: 3.16 to 3.01", "8 W–W: 3.19 to 2.99"], "structure": {"cell_ang": [[0.0, 6.02, 0.0], [6.02, 0.0, 0.0], [0.0, 0.0, -7.279]], "atoms_ang": ["W 1.497 4.522 -5.408", "W 4.522 1.497 -5.408", "W 0.000 0.000 -3.639", "W 1.497 1.497 -1.870", "W 3.010 0.000 0.000", "W 0.000 3.010 0.000", "W 1.497 1.497 -5.408", "W 3.010 3.010 -3.639", "W 4.522 1.497 -1.870", "W 1.497 4.522 -1.870", "W 3.010 3.010 0.000", "W 4.522 4.522 -5.408", "W 0.000 3.010 -3.639", "W 3.010 0.000 -3.639", "W 4.522 4.522 -1.870", "Pd 0.000 0.000 0.000"]}}, "run_times": ["r²SCAN relaxation of the crystal, in VASP, 2 runs (1 atoms): 32 to 237 s each on 16 vCPUs (AMD EPYC).", "r²SCAN relaxations of the crystal with its guest, in VASP (16 atoms): 2,047 s on 32 vCPUs (AMD EPYC).", "r²SCAN relaxations along the path, in VASP, 3 runs (16 atoms): 1,227 to 1,571 s each on 32 vCPUs (AMD EPYC).", "r²SCAN relaxations along the path, in VASP, 2 runs (1 atoms): 268 to 558 s each on 16 vCPUs (AMD EPYC, Intel Xeon).", "r²SCAN phonons and stiffness of the unstrained crystal, in VASP (32 atoms): 3,227 s on 32 vCPUs (AMD EPYC).", "r²SCAN phonons and stiffness of the strained crystal, in VASP (32 atoms): 3,021 s on 32 vCPUs (AMD EPYC).", "r²SCAN single point at the peak, and a trial of moments, in VASP (16 atoms): 993 s on 32 vCPUs (Intel Xeon).", "PBEsol relaxation of the crystal, in VASP (16 atoms): 388 s on 32 vCPUs (AMD EPYC).", "PBEsol relaxations along the path, in VASP, 2 runs (16 atoms): 1,321 to 1,371 s each on 32 vCPUs (AMD EPYC, Intel Xeon).", "PBEsol relaxation of the crystal, in VASP (1 atoms): 34 s on 16 vCPUs (Intel Xeon).", "PBEsol relaxations along the path, in VASP (1 atoms): 265 s on 16 vCPUs (AMD EPYC).", "RPBE relaxation of the crystal, in VASP (16 atoms): 286 s on 32 vCPUs (Intel Xeon).", "RPBE relaxations along the path, in VASP, 3 runs (16 atoms): 863 to 1,354 s each on 32 vCPUs (AMD EPYC, Intel Xeon).", "RPBE relaxation of the crystal, in VASP (1 atoms): 74 s on 16 vCPUs (AMD EPYC).", "RPBE relaxations along the path, in VASP (1 atoms): 141 s on 16 vCPUs (Intel Xeon)."]}